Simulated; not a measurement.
{"series": "O adsorbed at steps", "what_changes": "the surface and its step", "about": "These values are gathered from the members' own records, and the series may have further members that aren't given here. A pair of members is compared in the methods that have both. The methods disagree on it if two put it in opposite orders, each by more than any stated margin, and it's otherwise too close to tell if one is within that margin. Signs are counted likewise. A percentage is null where the mean size is within the margin. Agreement between methods doesn't show that they're right.", "quantities": [{"quantity": "the binding to the step, in eV", "methods_and_checks": [{"for": ["the A step (close-packed, with a square microfacet) on Cu(111)", "the A step (close-packed, with a square microfacet) on Ni(111)", "the A step (close-packed, with a square microfacet) on Rh(111)", "the A step (close-packed, with a square microfacet) on Ru(0001)", "the B step (close-packed, with a triangular microfacet) on Cu(111)", "the B step (close-packed, with a triangular microfacet) on Ir(111)", "the B step (close-packed, with a triangular microfacet) on Pt(111)", "the B step (close-packed, with a triangular microfacet) on Rh(111)", "the B step (close-packed, with a triangular microfacet) on Ru(0001)", "the step along [010] on TiN(100)", "the step along [1-11] on NiAl(110)", "the step along [1-11] on RuAl(110)", "the step along [1-11] on W(110)"], "about": "Single points in VASP on PBEsol's structures, each stretched to the method's own bulk lattice, at 0 K and with no reconstruction. The method missed our check of whether guests gather at steps: r²SCAN+rVV10 matched 27 of 29 observations on our usual k-mesh, but so does always guessing steps. The cell's size is the largest numerical error that we found. In PBEsol tests of guests on Cu, Mo and Ru, terraces about 1.5 times as wide moved the binding by 0.01 to 0.12 eV, which is 5 to 40% of those over 0.1 eV."}, {"for": ["the B step (close-packed, with a triangular microfacet) on Al(111)"], "about": "Single points in VASP on PBEsol's structures, each stretched to the method's own bulk lattice, at 0 K and with no reconstruction. The k-mesh is about 1.7 times as dense each way as our usual one. The method missed our check of whether guests gather at steps: r²SCAN+rVV10 matched 27 of 29 observations on our usual k-mesh, but so does always guessing steps. The cell's size is the largest numerical error that we found. In PBEsol tests of guests on Cu, Mo and Ru, terraces about 1.5 times as wide moved the binding by 0.01 to 0.12 eV, which is 5 to 40% of those over 0.1 eV."}, {"for": ["the B step (close-packed, with a triangular microfacet) on fcc Co(111)"], "about": "Single points in VASP on PBEsol's structures, each stretched to the method's own bulk lattice, at 0 K and with no reconstruction. The method missed our check of whether guests gather at steps: r²SCAN+rVV10 matched 27 of 29 observations on our usual k-mesh, but so does always guessing steps. The cell's size is the largest numerical error that we found. In PBEsol tests of guests on Cu, Mo and Ru, terraces about 1.5 times as wide moved the binding by 0.01 to 0.12 eV, which is 5 to 40% of those over 0.1 eV. For cobalt, r²SCAN+rVV10 may be unreliable. Unlike PBEsol, RPBE and the LDA, it puts the fcc crystal below the hcp one in our runs, and its energies of steps on fcc Co(100) are 53 to 71% above PBEsol's."}, {"for": ["the step along [011] on Cu(100)"], "about": "Single points in VASP on PBEsol's structures, each stretched to the method's own bulk lattice, at 0 K and with no reconstruction. The k-mesh is about 1.4 times as dense each way as our usual one. The method missed our check of whether guests gather at steps: r²SCAN+rVV10 matched 27 of 29 observations on our usual k-mesh, but so does always guessing steps. The cell's size is the largest numerical error that we found. In PBEsol tests of guests on Cu, Mo and Ru, terraces about 1.5 times as wide moved the binding by 0.01 to 0.12 eV, which is 5 to 40% of those over 0.1 eV."}], "members": [{"member": "the A step (close-packed, with a square microfacet) on Cu(111)", "r²SCAN+rVV10": 0.22, "PBEsol": 0.21, "RPBE": 0.2}, {"member": "the A step (close-packed, with a square microfacet) on Ni(111)", "note": "The single points leave forces of up to 0.41 eV/Å in r²SCAN+rVV10, so relaxing further in that method would change the energy more than usual.", "r²SCAN+rVV10": 0.17, "PBEsol": 0.18, "RPBE": 0.17}, {"member": "the A step (close-packed, with a square microfacet) on Rh(111)", "note": "This metal is nearly magnetic, and spin wasn't tried, so r²SCAN+rVV10's values may not be of its lowest state.", "r²SCAN+rVV10": 0.15, "PBEsol": 0.19, "RPBE": 0.27}, {"member": "the A step (close-packed, with a square microfacet) on Ru(0001)", "r²SCAN+rVV10": 0.04, "PBEsol": 0.03, "RPBE": 0.03}, {"member": "the B step (close-packed, with a triangular microfacet) on Al(111)", "r²SCAN+rVV10": -0.1, "PBEsol": -0.06, "RPBE": -0.04}, {"member": "the B step (close-packed, with a triangular microfacet) on Cu(111)", "r²SCAN+rVV10": 0.29, "PBEsol": 0.29, "RPBE": 0.25}, {"member": "the B step (close-packed, with a triangular microfacet) on Ir(111)", "r²SCAN+rVV10": 0.65, "PBEsol": 0.67, "RPBE": 0.71}, {"member": "the B step (close-packed, with a triangular microfacet) on Pt(111)", "note": "This metal is nearly magnetic, and spin wasn't tried, so r²SCAN+rVV10's values may not be of its lowest state.", "r²SCAN+rVV10": 0.23, "PBEsol": 0.27, "RPBE": 0.25}, {"member": "the B step (close-packed, with a triangular microfacet) on Rh(111)", "note": "This metal is nearly magnetic, and spin wasn't tried, so r²SCAN+rVV10's values may not be of its lowest state.", "r²SCAN+rVV10": 0.15, "PBEsol": 0.18, "RPBE": 0.24}, {"member": "the B step (close-packed, with a triangular microfacet) on Ru(0001)", "r²SCAN+rVV10": 0.08, "PBEsol": 0.09, "RPBE": 0.19}, {"member": "the B step (close-packed, with a triangular microfacet) on fcc Co(111)", "note": "The single points leave forces of up to 0.41 eV/Å in r²SCAN+rVV10, so relaxing further in that method would change the energy more than usual. ", "r²SCAN+rVV10": 0.37, "PBEsol": 0.23, "RPBE": 0.27}, {"member": "the step along [010] on TiN(100)", "note": "The single points leave forces of up to 0.57 eV/Å in r²SCAN+rVV10 and 0.83 eV/Å in RPBE, so relaxing further in those methods would change the energy more than usual.", "r²SCAN+rVV10": 1.55, "PBEsol": 1.48, "RPBE": 1.17}, {"member": "the step along [011] on Cu(100)", "note": "The binding is unusually sensitive to the k-mesh.", "r²SCAN+rVV10": 0.02, "PBEsol": 0.03, "RPBE": 0.01}, {"member": "the step along [1-11] on NiAl(110)", "r²SCAN+rVV10": 0.29, "PBEsol": 0.29, "RPBE": 0.27}, {"member": "the step along [1-11] on RuAl(110)", "note": "In r²SCAN+rVV10, spin lowered most clean stepped slabs of this surface. It wasn't tried here, so that method's values may not be of its lowest state. ", "r²SCAN+rVV10": 0.02, "PBEsol": 0.04, "RPBE": 0.12}, {"member": "the step along [1-11] on W(110)", "r²SCAN+rVV10": 0.34, "PBEsol": 0.28, "RPBE": 0.45}], "agreement": {"margin": 0.05, "all methods": {"on_each_member's_sign": {"agree": 12, "disagree": 0, "too_close_to_tell": 4}, "on_each_pair's_order": {"agree": 82, "disagree": 3, "too_close_to_tell": 35}}, "PBEsol against r²SCAN+rVV10": {"on_each_member's_sign": {"agree": 13, "disagree": 0, "too_close_to_tell": 3}, "on_each_pair's_order": {"agree": 94, "disagree": 2, "too_close_to_tell": 24}, "mean_difference": -0.00438, "mean_absolute_difference_as_percent_of_the_mean_size": 10.9, "mean_absolute_difference_in_changes_between_members_as_percent_of_their_mean_size": 14.1}, "RPBE against r²SCAN+rVV10": {"on_each_member's_sign": {"agree": 12, "disagree": 0, "too_close_to_tell": 4}, "on_each_pair's_order": {"agree": 86, "disagree": 1, "too_close_to_tell": 33}, "mean_difference": 0.00562, "mean_absolute_difference_as_percent_of_the_mean_size": 26.8, "mean_absolute_difference_in_changes_between_members_as_percent_of_their_mean_size": 34.1}}}]}